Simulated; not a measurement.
{"formula": "La2Zr3Si4", "space_group": "P2_1/c", "property": "Bader charges", "method": {"name": "r²SCAN, with Bader's analysis of the density", "program": "our DFT code", "known_error": "In our tests on over 100 crystals, our DFT code's and VASP's mean charges of an element differed by 0.01 e in the median, and by about 0.3 e at most, in perchlorates, where our DFT code's match a calculation with all the electrons."}, "notes": ["Sites are numbered by element in the order of the structure's list, and are given only where an element's atoms differ by 0.05 e or more.", "A Bader charge is not an oxidation state: in a salt it's usually smaller, and in an alloy it also counts how the atoms share the space.", "Our own script averages the atoms' charges, and gives any maximum of the density on a bond between two like atoms of a non-metal or metalloid to those atoms.", "Electrons between the atoms, as in an electride, count as an atom's unless the density has a maximum there."], "caution": "The crystal's structure or ground state is in some doubt; see the notes after the results.", "values": {"mean_charges_e": {"La": 1.31, "Zr": 1.27, "Si": -1.6}, "charges_of_unlike_sites_e": {"Zr1": 1.18, "Zr2": 1.31}, "mean_basin_volumes_Å3": {"La": 22.3, "Zr": 16.7, "Si": 25.3}}, "structure": {"cell": {"a": 7.506, "b": 7.521, "c": 7.305, "beta": 108.26}, "sites": [["La", "4e", 0.3122, 0.1677, 0.4282], ["Zr", "2a", 0, 0, 0], ["Zr", "4e", 0.2426, 0.6762, 0.2485], ["Si", "4e", 0.0034, 0.1228, 0.6288], ["Si", "4e", 0.4143, 0.5375, 0.6206]], "relaxed_in": "r²SCAN", "starting_structure": "a guess, made by putting other elements into a known structure and scaling its cell"}, "ground_state": {"method": "r²SCAN", "program": "our DFT code", "energy_above_hull_meV_per_atom": 21, "magnetic_order": "ferromagnetic", "kind_of_order_is_decided_in_this_method": false}, "notes_on_the_results": {"notes": ["The remaining notes are on the crystal's structure and ground state.", "The magnetic order is undecided, since the lowest states are too close to rank with confidence. DFT often gives a metal weak moments that the real one lacks, so this one's may not be real."]}, "run_times": {"this_property": ["Our DFT code, r²SCAN single point with Bader charges (18 atoms, 240 k-points, spin-polarised): 1.7 min on 16 vCPUs (AMD EPYC)."]}}